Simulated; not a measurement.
{"series": "Single impacts of Ar on Si(100)-(2×1), with one F on each dimer atom, along the normal, aimed at a point 0.1 Å from the highest atom, which is F", "what_changes": "the impact's energy", "about": "These values are gathered from the members' own records, and the series may have further members that aren't given here. A pair of members is compared in the methods that have both. The methods disagree on it if two put it in opposite orders, each by more than any stated margin, and it's otherwise too close to tell if one is within that margin. Signs are counted likewise. A percentage is null where the mean size is within the margin. Agreement between methods doesn't show that they're right.", "quantities": [{"quantity": "the share of its energy that the projectile takes away, in %", "methods_and_checks": ["Each value is from one trajectory of a neutral atom into a slab at rest, by Born–Oppenheimer dynamics in VASP in the functional that is named. It hasn't been checked against measurements. The periodic cells are small, which can change what leaves and the damage. Such cells were tested against much larger ones with Ar, on a learned potential. Where either cell lost an atom off its top, both lost as many in about 70%. The counts of broken bonds differed by 28% of their mean. Bonds are judged by distance."], "members": [{"member": "15 eV", "note": "In r²SCAN: The Ar is reflected, and keeps 0.48 eV (3.2% of its energy). Nothing else leaves within 535 fs. Once relaxed, atoms of the slab that have moved by over 1 Å: 1 F (it began 1.5 Å above the host's top). The furthest move is 5.63 Å. Bonds between its remaining atoms that are broken: 1 Si–F. New ones: 1 Si–F (1.96 Å). Its own record lists a doubt.", "r²SCAN": 3.2}, {"member": "25 eV", "note": "In r²SCAN: The Ar is reflected, and keeps 1.18 eV (4.7% of its energy). Nothing else leaves within 510 fs. Once relaxed, atoms of the slab that have moved by over 1 Å: 1 F (it began 1.5 Å above the host's top). The furthest move is 7.52 Å. Bonds between its remaining atoms that are broken: 1 Si–F and 1 Si–Si. New ones: 2 Si–F (1.76 to 1.77 Å). Its own record lists a doubt.", "r²SCAN": 4.7}, {"member": "35 eV", "note": "In r²SCAN: The Ar is reflected, and keeps 0.39 eV (1.1% of its energy). Nothing else leaves within 536 fs. Once relaxed, atoms of the slab that have moved by over 1 Å: 1 F (it began 1.5 Å above the host's top). The furthest move is 7.47 Å. Bonds between its remaining atoms that are broken: 1 Si–F and 1 Si–Si. New ones: 2 Si–F (1.76 Å). Its own record lists a doubt.", "r²SCAN": 1.1}, {"member": "50 eV", "note": "In r²SCAN: The Ar is reflected, and keeps 0.54 eV (1.1% of its energy). Nothing else leaves within 580 fs. Once relaxed, atoms of the slab that have moved by over 1 Å: 2 Si and 2 F (the deepest began 3.8 Å beneath the host's top). The furthest move is 14.61 Å. Bonds between its remaining atoms that are broken: 7 Si–Si and 1 Si–F. New ones: 12 Si–Si and 2 Si–F (1.65 to 2.65 Å). Its own record lists a doubt.", "r²SCAN": 1.1}, {"member": "75 eV", "note": "In r²SCAN: The Ar is reflected, and keeps 0.60 eV (0.8% of its energy). Nothing else leaves within 614 fs. Once relaxed, atoms of the slab that have moved by over 1 Å: 9 Si and 5 F (the deepest began 8.0 Å beneath the host's top), of which 3 took a like atom's place. The furthest move is 14.27 Å. Bonds between its remaining atoms that are broken: 20 Si–Si and 1 Si–F. New ones: 18 Si–Si and 2 Si–F (1.65 to 2.72 Å). Its own record lists a doubt.", "r²SCAN": 0.8}]}, {"quantity": "the projectile's greatest depth beneath the host's highest atom, in Å", "methods_and_checks": ["Each value is from one trajectory of a neutral atom into a slab at rest, by Born–Oppenheimer dynamics in VASP in the functional that is named. It hasn't been checked against measurements."], "members": [{"member": "15 eV", "note": "Its own record lists a doubt.", "r²SCAN": -1.94}, {"member": "25 eV", "note": "Its own record lists a doubt.", "r²SCAN": -1.36}, {"member": "35 eV", "note": "Its own record lists a doubt.", "r²SCAN": -1.05}, {"member": "50 eV", "note": "Its own record lists a doubt.", "r²SCAN": -0.82}, {"member": "75 eV", "note": "Its own record lists a doubt.", "r²SCAN": -0.33}]}, {"quantity": "the greatest kinetic energy of any of the slab's atoms, in eV", "methods_and_checks": ["Each value is from one trajectory of a neutral atom into a slab at rest, by Born–Oppenheimer dynamics in VASP in the functional that is named. It hasn't been checked against measurements."], "members": [{"member": "15 eV", "note": "Its own record lists a doubt.", "r²SCAN": 6.25}, {"member": "25 eV", "note": "Its own record lists a doubt.", "r²SCAN": 11.11}, {"member": "35 eV", "note": "Its own record lists a doubt.", "r²SCAN": 16.62}, {"member": "50 eV", "note": "Its own record lists a doubt.", "r²SCAN": 25.75}, {"member": "75 eV", "note": "Its own record lists a doubt.", "r²SCAN": 39.34}]}, {"quantity": "the potential energy at the step with the greatest force on the projectile, in eV", "methods_and_checks": ["Single points in VASP on structures from one r²SCAN trajectory for each member, counted from the slab at rest and the projectile far away. All the methods share those structures, and what an impact leaves is partly chance, so their agreement doesn't make a jump between members a trend. No such energy has been checked against a measurement."], "members": [{"member": "15 eV", "note": "Its own record lists a doubt.", "r²SCAN": 6.58, "r²SCAN+rVV10": 6.5, "PBEsol": 6.25, "RPBE": 6.86}, {"member": "25 eV", "note": "Its own record lists a doubt.", "r²SCAN": 11.56, "r²SCAN+rVV10": 11.47, "PBEsol": 11.1, "RPBE": 11.9}, {"member": "35 eV", "note": "Its own record lists a doubt.", "r²SCAN": 15.97, "r²SCAN+rVV10": 15.86, "PBEsol": 15.31, "RPBE": 16.27}, {"member": "50 eV", "note": "Its own record lists a doubt.", "r²SCAN": 22.13, "r²SCAN+rVV10": 21.99, "PBEsol": 21.24, "RPBE": 22.4}, {"member": "75 eV", "note": "Its own record lists a doubt.", "r²SCAN": 31.29, "r²SCAN+rVV10": 31.13, "PBEsol": 30.21, "RPBE": 31.63}], "agreement": {"margin": 0.2, "all methods": {"on_each_member's_sign": {"agree": 5, "disagree": 0}, "on_each_pair's_order": {"agree": 10, "disagree": 0}}, "r²SCAN+rVV10 against r²SCAN": {"on_each_member's_sign": {"agree": 5, "disagree": 0}, "on_each_pair's_order": {"agree": 10, "disagree": 0}, "mean_difference": -0.116, "mean_absolute_difference_as_percent_of_the_mean_size": 0.7, "mean_absolute_difference_in_changes_between_members_as_percent_of_their_mean_size": 0.4}, "PBEsol against r²SCAN": {"on_each_member's_sign": {"agree": 5, "disagree": 0}, "on_each_pair's_order": {"agree": 10, "disagree": 0}, "mean_difference": -0.684, "mean_absolute_difference_as_percent_of_the_mean_size": 3.9, "mean_absolute_difference_in_changes_between_members_as_percent_of_their_mean_size": 3.2}, "RPBE against r²SCAN": {"on_each_member's_sign": {"agree": 5, "disagree": 0}, "on_each_pair's_order": {"agree": 10, "disagree": 0}, "mean_difference": 0.306, "mean_absolute_difference_as_percent_of_the_mean_size": 1.7, "mean_absolute_difference_in_changes_between_members_as_percent_of_their_mean_size": 0.3}}}, {"quantity": "the lasting energy of the relaxed slab and of all that left it, in eV", "methods_and_checks": ["Single points in VASP on structures from one r²SCAN trajectory for each member, counted from the slab at rest and the projectile far away. All the methods share those structures, and what an impact leaves is partly chance, so their agreement doesn't make a jump between members a trend. No such energy has been checked against a measurement. The periodic cells are small, which can change what leaves and the damage. Such cells were tested against much larger ones with Ar, on a learned potential. Where either cell lost an atom off its top, both lost as many in about 70%. The counts of broken bonds differed by 28% of their mean. Bonds are judged by distance."], "members": [{"member": "15 eV", "note": "One k-point couples the damage to its periodic images, so each method's value includes +0.04 eV, by which a shifted 2×2 mesh changes r²SCAN's on the same structures. Its own record lists a doubt.", "r²SCAN": 3.84, "r²SCAN+rVV10": 3.76, "PBEsol": 3.31, "RPBE": 3.8}, {"member": "25 eV", "note": "One k-point couples the damage to its periodic images, so each method's value includes +0.17 eV, by which a shifted 2×2 mesh changes r²SCAN's on the same structures. Its own record lists a doubt.", "r²SCAN": 3.28, "r²SCAN+rVV10": 3.24, "PBEsol": 2.94, "RPBE": 3.18}, {"member": "35 eV", "note": "One k-point couples the damage to its periodic images, so each method's value includes +0.17 eV, by which a shifted 2×2 mesh changes r²SCAN's on the same structures. Its own record lists a doubt.", "r²SCAN": 3.28, "r²SCAN+rVV10": 3.24, "PBEsol": 2.94, "RPBE": 3.18}, {"member": "50 eV", "note": "One k-point couples the damage to its periodic images, so each method's value includes +1.10 eV, by which a shifted 2×2 mesh changes r²SCAN's on the same structures. Its own record lists a doubt.", "r²SCAN": 16.95, "r²SCAN+rVV10": 16.73, "PBEsol": 14.34, "RPBE": 15.48}, {"member": "75 eV", "note": "One k-point couples the damage to its periodic images, so each method's value includes +1.16 eV, by which a shifted 2×2 mesh changes r²SCAN's on the same structures. Its own record lists a doubt.", "r²SCAN": 17.5, "r²SCAN+rVV10": 17.34, "PBEsol": 15.43, "RPBE": 16.15}], "agreement": {"margin": 0.3, "all methods": {"on_each_member's_sign": {"agree": 5, "disagree": 0}, "on_each_pair's_order": {"agree": 9, "disagree": 0, "too_close_to_tell": 1}}, "r²SCAN+rVV10 against r²SCAN": {"on_each_member's_sign": {"agree": 5, "disagree": 0}, "on_each_pair's_order": {"agree": 9, "disagree": 0, "too_close_to_tell": 1}, "mean_difference": -0.108, "mean_absolute_difference_as_percent_of_the_mean_size": 1.2, "mean_absolute_difference_in_changes_between_members_as_percent_of_their_mean_size": 1.1}, "PBEsol against r²SCAN": {"on_each_member's_sign": {"agree": 5, "disagree": 0}, "on_each_pair's_order": {"agree": 9, "disagree": 0, "too_close_to_tell": 1}, "mean_difference": -1.18, "mean_absolute_difference_as_percent_of_the_mean_size": 13.1, "mean_absolute_difference_in_changes_between_members_as_percent_of_their_mean_size": 14.9}, "RPBE against r²SCAN": {"on_each_member's_sign": {"agree": 5, "disagree": 0}, "on_each_pair's_order": {"agree": 9, "disagree": 0, "too_close_to_tell": 1}, "mean_difference": -0.612, "mean_absolute_difference_as_percent_of_the_mean_size": 6.8, "mean_absolute_difference_in_changes_between_members_as_percent_of_their_mean_size": 9.8}}}]}